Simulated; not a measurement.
{"series": "Adsorption of AcOH on AlN(10-10)", "what_changes": "how the surface is ended", "about": "These values are gathered from the members' own records, and the series may have further members that aren't given here. A pair of members is compared in the methods that have both. The methods disagree on it if two put it in opposite orders, each by more than any stated margin, and it's otherwise too close to tell if one is within that margin. Signs are counted likewise. A percentage is null where the mean size is within the margin. Agreement between methods doesn't show that they're right.", "quantities": [{"quantity": "adsorption energy, in eV", "methods_and_checks": ["Plane-wave PAW DFT, with one adsorbate in a periodic slab's cell. A learned potential proposed the poses, r²SCAN+rVV10 relaxed the best, and the other functionals took its lowest structure, which they relaxed again on metals and left as it was elsewhere, so another form may be lower in them. Each value is for the lowest structure found in which the adsorbate stays whole, counted from the clean slab and the free adsorbate, and is negative for binding. A member that reacted in every start, or in effect in its lowest structure, is missing. Reactions weren't searched for and no barrier was calculated, so a member with no remark on a lower product may be only metastable too. Members can also differ in their cell, as each one's coverage shows, and unlike surfaces in their slab's thickness and in how fully they're ended."], "members": [{"member": "bare AlN(10-10)", "note": "1.1 per nm²; O bonded to the surface's Al at 1.76 Å, hydrogen-bonded; the search also met a lower product of a reaction, at -4.76 eV in r²SCAN+rVV10; its class is unchecked against measurements", "r²SCAN+rVV10": -2.29, "rev-vdW-DF2": -2.06, "RPBE-D3": -1.88, "HSE06-D3": -2.4, "ωB97M-V": -2.34}, {"member": "AlN(10-10), with one F on each top Al and one H on each top N", "note": "1.1 per nm²; hydrogen-bonded; its class is unchecked against measurements", "r²SCAN+rVV10": -0.91, "rev-vdW-DF2": -0.79, "RPBE-D3": -0.71, "HSE06-D3": -0.88, "ωB97M-V": -0.9}, {"member": "AlN(10-10), with one NH₂ on each top Al and one H on each top N", "note": "1.1 per nm²; hydrogen-bonded; the search also met a lower product of a reaction, at -1.25 eV in r²SCAN+rVV10; its class is unchecked against measurements", "r²SCAN+rVV10": -0.69, "rev-vdW-DF2": -0.6, "RPBE-D3": -0.63, "HSE06-D3": -0.66, "ωB97M-V": -0.6}, {"member": "AlN(10-10), with one OH on each top Al and one H on each top N", "note": "1.1 per nm²; hydrogen-bonded; counted from a metastable form of the clean slab; its class is unchecked against measurements", "r²SCAN+rVV10": -0.9, "rev-vdW-DF2": -0.78, "RPBE-D3": -0.72, "HSE06-D3": -0.86, "ωB97M-V": -0.84}], "agreement": {"margin": 0.05, "all methods": {"on_each_member's_sign": {"agree": 4, "disagree": 0}, "on_each_pair's_order": {"agree": 5, "disagree": 0, "too_close_to_tell": 1}}, "rev-vdW-DF2 against r²SCAN+rVV10": {"on_each_member's_sign": {"agree": 4, "disagree": 0}, "on_each_pair's_order": {"agree": 5, "disagree": 0, "too_close_to_tell": 1}, "mean_difference": 0.14, "mean_absolute_difference_as_percent_of_the_mean_size": 11.7, "mean_absolute_difference_in_changes_between_members_as_percent_of_their_mean_size": 8.7}, "RPBE-D3 against r²SCAN+rVV10": {"on_each_member's_sign": {"agree": 4, "disagree": 0}, "on_each_pair's_order": {"agree": 5, "disagree": 0, "too_close_to_tell": 1}, "mean_difference": 0.213, "mean_absolute_difference_as_percent_of_the_mean_size": 17.7, "mean_absolute_difference_in_changes_between_members_as_percent_of_their_mean_size": 22.2}, "HSE06-D3 against r²SCAN+rVV10": {"on_each_member's_sign": {"agree": 4, "disagree": 0}, "on_each_pair's_order": {"agree": 5, "disagree": 0, "too_close_to_tell": 1}, "mean_difference": -0.0025, "mean_absolute_difference_as_percent_of_the_mean_size": 4.4, "mean_absolute_difference_in_changes_between_members_as_percent_of_their_mean_size": 9.4}, "ωB97M-V against r²SCAN+rVV10": {"on_each_member's_sign": {"agree": 4, "disagree": 0}, "on_each_pair's_order": {"agree": 5, "disagree": 0, "too_close_to_tell": 1}, "mean_difference": 0.0275, "mean_absolute_difference_as_percent_of_the_mean_size": 4.4, "mean_absolute_difference_in_changes_between_members_as_percent_of_their_mean_size": 9.8}}}]}